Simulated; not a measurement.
{"formula": "Cs2NaLuAt6", "space_group": "Fm-3m", "property": "electric field gradients and quadrupole couplings", "method": {"name": "r²SCAN+rVV10", "program": "dft", "known_error": "In our tests on 74 crystals, 83 quadrupole couplings of various elements lay typically 10% from the measured ones, and within 25% four times in five, though small ones can be far off."}, "notes": ["The gradients are for atoms at rest. Vzz is the tensor's principal value of largest size.", "Spin–orbit coupling is left out, which can move the gradients at and beside Lu and At. In our tests it moved some heavy elements' by next to nothing, and Bi's in Bi₂Se₃ by over half.", "We haven't compared a gradient at At with measurement, so the known error doesn't cover it.", "The remaining notes are on the crystal's structure and ground state.", "Nearly all the compounds of At from which the hull is built are copies of like elements' compounds, so a missing competing phase is likelier than usual.", "Spin–orbit coupling, left out unless a result names it, is strong in At. In our r²SCAN tests it raised four astatides' formation energies by 0.2 eV per At atom, lowered KAtF₄'s by as much, and narrowed the astatides' gaps by up to 0.9 eV.", "The gap in r²SCAN+rVV10 is typically 20 to 30% too narrow, by our tests.", "With spin–orbit coupling a gap in r²SCAN+rVV10 is usually too narrow, so it needn't be nearer the real one than the gap without."], "values": {"sites": {"Cs": {"Vzz_1e21_V_per_m2": 0.0}, "Na": {"Vzz_1e21_V_per_m2": 0.0}, "Lu": {"Vzz_1e21_V_per_m2": 0.0}, "At": {"Vzz_1e21_V_per_m2": 36.9, "asymmetry": 0.0, "Vzz_axis": "along ⟨100⟩ (along its bonds to Lu and Na)"}}}, "structure": {"cell": {"a": 12.348}, "sites": [["Cs", "8c", 0.25, 0.25, 0.25], ["Na", "4a", 0, 0, 0], ["Lu", "4b", 0.5, 0.5, 0.5], ["At", "24e", 0.2543, 0, 0]], "relaxed_in": "r²SCAN+rVV10", "starting_structure": "a guess, made by putting other elements into another crystal's structure, with its cell estimated from like compounds, by learned potentials and a fit to DFT's volumes"}, "ground_state": {"method": "r²SCAN+rVV10", "program": "dft", "energy_above_hull_meV_per_atom": 25, "magnetic_order": "none"}, "notes_on_the_results": {"notes": ["Among the atoms of At, Vzz lies along 3 different directions.", "By Löwdin's projections, At's p orbital along the axis of Vzz holds 1.73 electrons, and the two across it 1.83 each on average. These counts move charge from anions to cations, so they compare only between sites with like neighbours, and to about 0.03 electron. In our tests an imbalance of under 0.2 electron followed the gradient poorly."]}, "run_times": {"this_property": ["r²SCAN+rVV10 single point with electric field gradients (10 atoms, 5×5×5 k-mesh): 52 s on 4 vCPUs (Intel Xeon).", "r²SCAN+rVV10 single point (10 atoms, 5×5×5 k-mesh): 69 s on 4 vCPUs (Intel Xeon).", "Together these used 8.1 vCPU-minutes."]}}